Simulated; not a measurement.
{"series": "Adsorption of the hydrides of Si, P, S and Cl on amorphous Al₂O₃ with 7.2 F per nm², beyond DFT", "what_changes": "the element", "about": "These values are gathered from the members' own records, and the series may have further members that aren't given here. A pair of members is compared in the methods that have both. The methods disagree on it if two put it in opposite orders, each by more than any stated margin, and it's otherwise too close to tell if one is within that margin. Signs are counted likewise. A percentage is null where the mean size is within the margin. Agreement between methods doesn't show that they're right.", "quantities": [{"quantity": "adsorption energy, in eV", "methods_and_checks": ["Plane-wave PAW DFT, with one adsorbate in a periodic slab's cell. A learned potential proposed the poses, r²SCAN+rVV10 relaxed the best, and the other functionals took its lowest structure, which they relaxed again on metals and left as it was elsewhere, so another form may be lower in them. Each value is for the lowest structure found in which the adsorbate stays whole, counted from the clean slab and the free adsorbate, and is negative for binding. A member that reacted in every start, or in effect in its lowest structure, is missing. Reactions weren't searched for and no barrier was calculated, so a member with no remark on a lower product may be only metastable too. Members can also differ in their cell, as each one's coverage shows, and unlike surfaces in their slab's thickness and in how fully they're ended. The methods beyond DFT are single points on r²SCAN+rVV10's structures. The RPA takes the whole slab and PBEsol's orbitals, and rSE adds renormalised single excitations. A CCSD(T)-corrected value is RPA+rSE's on the slab, or failing that r²SCAN+rVV10's, plus CCSD(T)'s difference from it on a capped cluster."], "members": [{"member": "SiH4", "note": "0.9 per nm²; H partly bonded to the surface's Al at 1.98 Å; counted from a metastable form of the clean slab; in r²SCAN+rVV10 its class is unchecked against measurements; in RPA+rSE its class is unchecked against measurements", "RPA+rSE": -0.43, "RPA": -0.31, "r²SCAN+rVV10": -0.45, "rev-vdW-DF2": -0.4, "RPBE-D3": -0.39, "HSE06-D3": -0.52, "ωB97M-V": -0.46}, {"member": "H2S", "note": "0.9 per nm²; S bonded to the surface's Al at 2.50 Å, hydrogen-bonded, with 1 Al–F bond of the slab opened; counted from a metastable form of the clean slab; in r²SCAN+rVV10 its class is unchecked against measurements; in RPA+rSE its class is unchecked against measurements", "RPA+rSE": -0.87, "RPA": -0.75, "r²SCAN+rVV10": -0.9, "rev-vdW-DF2": -0.86, "RPBE-D3": -0.89, "HSE06-D3": -0.94, "ωB97M-V": -0.86}, {"member": "HCl", "note": "0.9 per nm²; Cl bonded to the surface's Al at 2.48 Å, hydrogen-bonded, with 1 Al–F bond of the slab opened; counted from a metastable form of the clean slab; in r²SCAN+rVV10 its class is unchecked against measurements; in RPA+rSE its class is unchecked against measurements", "RPA+rSE": -0.59, "RPA": -0.46, "r²SCAN+rVV10": -0.68, "rev-vdW-DF2": -0.62, "RPBE-D3": -0.59, "HSE06-D3": -0.66, "ωB97M-V": -0.59}], "agreement": {"margin": 0.05, "all methods": {"on_each_member's_sign": {"agree": 3, "disagree": 0}, "on_each_pair's_order": {"agree": 3, "disagree": 0}}, "RPA against RPA+rSE": {"on_each_member's_sign": {"agree": 3, "disagree": 0}, "on_each_pair's_order": {"agree": 3, "disagree": 0}, "mean_difference": 0.123, "mean_absolute_difference_as_percent_of_the_mean_size": 19.6, "mean_absolute_difference_in_changes_between_members_as_percent_of_their_mean_size": 2.3}, "r²SCAN+rVV10 against RPA+rSE": {"on_each_member's_sign": {"agree": 3, "disagree": 0}, "on_each_pair's_order": {"agree": 3, "disagree": 0}, "mean_difference": -0.0467, "mean_absolute_difference_as_percent_of_the_mean_size": 7.4, "mean_absolute_difference_in_changes_between_members_as_percent_of_their_mean_size": 15.9}, "rev-vdW-DF2 against RPA+rSE": {"on_each_member's_sign": {"agree": 3, "disagree": 0}, "on_each_pair's_order": {"agree": 3, "disagree": 0}, "mean_difference": 0.00333, "mean_absolute_difference_as_percent_of_the_mean_size": 3.7, "mean_absolute_difference_in_changes_between_members_as_percent_of_their_mean_size": 13.6}, "RPBE-D3 against RPA+rSE": {"on_each_member's_sign": {"agree": 3, "disagree": 0}, "on_each_pair's_order": {"agree": 3, "disagree": 0}, "mean_difference": 0.00667, "mean_absolute_difference_as_percent_of_the_mean_size": 3.2, "mean_absolute_difference_in_changes_between_members_as_percent_of_their_mean_size": 13.6}, "HSE06-D3 against RPA+rSE": {"on_each_member's_sign": {"agree": 3, "disagree": 0}, "on_each_pair's_order": {"agree": 3, "disagree": 0}, "mean_difference": -0.0767, "mean_absolute_difference_as_percent_of_the_mean_size": 12.2, "mean_absolute_difference_in_changes_between_members_as_percent_of_their_mean_size": 4.5}, "ωB97M-V against RPA+rSE": {"on_each_member's_sign": {"agree": 3, "disagree": 0}, "on_each_pair's_order": {"agree": 3, "disagree": 0}, "mean_difference": -0.00667, "mean_absolute_difference_as_percent_of_the_mean_size": 2.1, "mean_absolute_difference_in_changes_between_members_as_percent_of_their_mean_size": 9.1}}}]}